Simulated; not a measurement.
{"subject": "Diffusion of S in place of Si, with one Si vacancy, along the (101) twin boundary of NiSi (MnP type)", "series": ["Vacancies, alone or with a guest, diffusing along the (101) twin boundary of NiSi (MnP type), in which the moving element changes", "Diffusion of S in place of Si, with one Si vacancy, along grain boundaries of NiSi (MnP type), in which the boundary changes"], "method": "Plane-wave PAW r²SCAN, at a cutoff of 480 eV, with no spin–orbit coupling, zero-point energy, tunnelling or entropy. The periodic cell has 224 sites and one defect, 10.1 Å from its images. Its size is fixed, as are the atoms at its second boundary, 13.3 Å away. The perfect crystal's cell has 96 sites, and meshes that are about as dense. A learned potential proposed the defect's forms and the hops between them, some of several atoms at once, within about 4.5 Å of the boundary. An optimiser of ours then relaxed on r²SCAN's forces the forms that might be lowest, and the forms and saddles of the lowest routes, aiming at 0.03 eV/Å, on 4 k-points and with a Gaussian smearing of 0.25 eV. Those runs had no spin. It passed by those of the host's hops that the potential, corrected by the case's DFT results, put about 0.3 eV or more under their route's top. Hops in which atoms pass from site to site in a ring round the cell, or that take an antisite about half its width from the rest of the defect, were left out. Each relaxed hop was traced from end to end, in steps that move no atom by more than about 1 Å, so a short one may have no points but its ends and its top. No frequencies were calculated. Each energy is a single point on 21 k-points, with a search for lower electronic states, extrapolated from a smearing of 0.15 eV. There the program solves a few k-points and interpolates to the rest, and the search's trials take a coarser mesh. The other methods are such single points on r²SCAN's deciding structures, on 21 k-points, scaled to their own volume of NiSi: PBEsol (360 eV, lengths × 0.9978) and RPBE (360 eV, lengths × 1.0162). Lengths, charges and moments are r²SCAN's. A route is a chain of hops that carries S on without end, at least partly along the named direction, and its migration barrier is its highest point over that defect's lowest form. A guest and its vacancy or extra atom travel together, within about half the cell's width, so routes on which they part are left out. Of the host's atoms only Si was sent from site to site, so forms and routes with antisites weren't sought, though any that turned up count. They could raise or lower the barrier. Each migration barrier counts from the lowest state in its own cell, so where the boundary binds the mover it can have a higher one than the crystal and still carry more.", "known_errors": "In random cases without a gap, a second search, twice as hard and on another potential, changed the easiest direction's value by 0.03 eV on average (2% of the mean value), and by over 0.1 eV in 4 of 32, and the other direction's by 0.02 eV on average (1% of the mean value), and by over 0.1 eV in 3 of 32. In tests, mostly of metals' grain boundaries, a new search in a cell of about twice the area changed the easiest direction's value by 0.15 eV on average (8% of the mean value), and by over 0.1 eV in 7 of 12, and the other direction's by 0.13 eV on average (6% of the mean value), and by over 0.1 eV in 3 of 11. One ordered boundary or interface at 0 K isn't a real one, which is more disordered and has many routes. ", "lab_check": "Too few measurements could be compared to pass or fail our migration barriers in conducting compounds. The mean error of r²SCAN was 1.56 eV for 3 loosely measured activation energies of guests in films of TiN (205% of their size, with all of ours too high). Such measurements disagree widely, and a film may have open gaps between its grains.", "clean_boundary": {"method": "r²SCAN", "crystal": "MnP type", "disorientation_deg": 85.01, "energy_J_m2": 0.573, "excess_volume_A": 0.15, "roomiest_hole_radius_A": 2.06, "roomiest_hole_radius_in_the_bulk_A": 1.93, "repeat_in_coincidence_cells": 2, "found_by": "A search of 978 trials on interatomic potentials, ranked by the learned PET-MAD, varied the grains' slide, the boundary's number of atoms and its repeat, at the crystal's composition. r²SCAN relaxed the lowest candidates, and this is the lowest of those that ended soundly, or the simplest that ties with it."}, "in_the_perfect_crystal": [{"defect": "S in place of Si, with one Si vacancy", "searched": {"PET-MAD": {"starts": 53, "forms": 25, "paths": 126}, "r²SCAN": {"forms": 3, "paths": 2, "further_tops_looked_at": 4}}, "forms": [{"form": "A", "S": {"neighbours_A": {"Ni": [2.22, 2.23, 2.25, 2.34, 2.4, 2.48], "Si": [2.67]}, "next_atom_beyond_those_A": 3.19, "Voronoi_volume_A3": 13.1, "from_the_nearest_Si_site_A": 0.14, "Bader_charge_e": -0.64}, "emptiest_Si_site_before_it_was_emptied": {"neighbours_A": {"Ni": [2.26, 2.31, 2.31, 2.36, 2.39, 2.39], "Si": [2.65, 2.65]}, "next_atom_beyond_those_A": 3.16, "Voronoi_volume_A3": 12.3}, "nearest_atom_to_that_site_now_A": 2.26, "S_to_that_A": 2.53, "over_the_lowest_form_eV": {"r²SCAN": 0.0}}, {"form": "B", "S": {"neighbours_A": {"Ni": [2.19, 2.27, 2.31, 2.31, 2.37, 2.37]}, "next_atom_beyond_those_A": 2.76, "Voronoi_volume_A3": 12.3, "from_the_nearest_Si_site_A": 0.09, "Bader_charge_e": -0.63}, "emptiest_Si_site_before_it_was_emptied": {"neighbours_A": {"Ni": [2.26, 2.31, 2.31, 2.36, 2.39, 2.39], "Si": [2.65, 2.65]}, "next_atom_beyond_those_A": 3.16, "Voronoi_volume_A3": 12.3}, "nearest_atom_to_that_site_now_A": 2.3, "S_to_that_A": 4.47, "over_the_lowest_form_eV": {"r²SCAN": 0.34}}], "main_hops": [{"hop": 1, "between_forms": ["A", "A"], "atoms_that_move_A": [["S", 2.41]], "S_at_the_top": {"neighbours_A": {"Ni": [2.09, 2.13]}, "next_atom_beyond_those_A": 2.4, "Voronoi_volume_A3": 14.6, "Bader_charge_e": -0.7}, "top_over_its_two_ends_eV": {"r²SCAN": [1.22, 1.22]}, "top_over_the_lowest_form_eV": {"r²SCAN": 1.22}}, {"hop": 2, "between_forms": ["A", "B"], "atoms_that_move_A": [["Si", 3.17]], "Si_at_the_top": {"neighbours_A": {"Ni": [2.17, 2.17, 2.18, 2.33], "Si": [2.31, 2.52]}, "next_atom_beyond_those_A": 2.87, "Voronoi_volume_A3": 13.1, "Bader_charge_e": 0.48}, "top_over_its_two_ends_eV": {"r²SCAN": [1.47, 1.13]}, "top_over_the_lowest_form_eV": {"r²SCAN": 1.47}}], "lowest_route_in_any_direction": {"hops_in_a_repeat": 6, "repeat_A": 3.35, "highest_hop": 2, "migration_barrier_eV": {"r²SCAN": 1.47, "PBEsol": 1.56, "RPBE": 1.37}}}], "at_the_boundary": [{"defect": "S in place of Si, with one Si vacancy", "searched": {"PET-MAD": {"starts": 284, "forms": 412, "paths": 1105}, "r²SCAN": {"forms": 57, "paths": 29, "further_tops_looked_at": 25}}, "forms": [{"form": "A", "S": {"height_A": 1.41, "neighbours_A": {"Ni": [2.19, 2.2, 2.22, 2.29]}, "next_atom_beyond_those_A": 2.92, "Voronoi_volume_A3": 14.8, "from_the_nearest_Si_site_A": 1.19, "Bader_charge_e": -0.6}, "emptiest_Si_site_before_it_was_emptied": {"height_A": 0.21, "neighbours_A": {"Ni": [2.29, 2.31, 2.31, 2.36, 2.37], "Si": [2.67, 2.67]}, "next_atom_beyond_those_A": 3.08, "Voronoi_volume_A3": 13.5}, "nearest_atom_to_that_site_now_A": 1.46, "S_to_that_A": 2.22, "host_atoms_well_off_their_sites": 1, "over_the_lowest_form_eV": {"r²SCAN": 0.0}}, {"form": "B", "S": {"height_A": 2.54, "neighbours_A": {"Ni": [2.2, 2.24, 2.26, 2.35, 2.35, 2.41], "Si": [2.67]}, "next_atom_beyond_those_A": 3.17, "Voronoi_volume_A3": 13.0, "from_the_nearest_Si_site_A": 0.13, "Bader_charge_e": -0.64}, "emptiest_Si_site_before_it_was_emptied": {"height_A": 3.19, "neighbours_A": {"Ni": [2.31, 2.35, 2.35, 2.39, 2.4, 2.4], "Si": [2.63, 2.63]}, "next_atom_beyond_those_A": 2.9, "Voronoi_volume_A3": 12.6}, "nearest_atom_to_that_site_now_A": 2.34, "S_to_that_A": 2.52, "over_the_lowest_form_eV": {"r²SCAN": 0.04}}, {"form": "C", "S": {"height_A": 2.54, "neighbours_A": {"Ni": [2.2, 2.24, 2.25, 2.35, 2.35, 2.41], "Si": [2.67]}, "next_atom_beyond_those_A": 3.18, "Voronoi_volume_A3": 13.0, "from_the_nearest_Si_site_A": 0.13, "Bader_charge_e": -0.64}, "emptiest_Si_site_before_it_was_emptied": {"height_A": 3.19, "neighbours_A": {"Ni": [2.31, 2.35, 2.35, 2.39, 2.4, 2.4], "Si": [2.63, 2.63]}, "next_atom_beyond_those_A": 2.9, "Voronoi_volume_A3": 12.6}, "nearest_atom_to_that_site_now_A": 2.34, "S_to_that_A": 2.52, "over_the_lowest_form_eV": {"r²SCAN": 0.04}}, {"form": "D", "S": {"height_A": 1.61, "neighbours_A": {"Ni": [2.15, 2.2, 2.25, 2.29]}, "next_atom_beyond_those_A": 2.66, "Voronoi_volume_A3": 14.3, "from_the_nearest_Si_site_A": 0.24, "Bader_charge_e": -0.59}, "emptiest_Si_site_before_it_was_emptied": {"height_A": 0.3, "neighbours_A": {"Ni": [2.25, 2.3, 2.3, 2.38, 2.38, 2.42, 2.42]}, "next_atom_beyond_those_A": 2.9, "Voronoi_volume_A3": 12.1}, "nearest_atom_to_that_site_now_A": 2.13, "S_to_that_A": 2.73, "over_the_lowest_form_eV": {"r²SCAN": 0.17}}, {"form": "E", "S": {"height_A": 1.33, "neighbours_A": {"Ni": [2.21, 2.26, 2.27, 2.28]}, "next_atom_beyond_those_A": 2.78, "Voronoi_volume_A3": 16.2, "from_the_nearest_Si_site_A": 1.26, "Bader_charge_e": -0.6}, "emptiest_Si_site_before_it_was_emptied": {"height_A": 0.21, "neighbours_A": {"Ni": [2.29, 2.31, 2.31, 2.36, 2.37], "Si": [2.67, 2.67]}, "next_atom_beyond_those_A": 3.08, "Voronoi_volume_A3": 13.5}, "nearest_atom_to_that_site_now_A": 2.31, "S_to_that_A": 2.31, "host_atoms_well_off_their_sites": 1, "over_the_lowest_form_eV": {"r²SCAN": 0.22}}, {"form": "F", "S": {"height_A": 1.33, "neighbours_A": {"Ni": [2.21, 2.27, 2.27, 2.28]}, "next_atom_beyond_those_A": 2.78, "Voronoi_volume_A3": 16.2, "from_the_nearest_Si_site_A": 1.26, "Bader_charge_e": -0.6}, "emptiest_Si_site_before_it_was_emptied": {"height_A": 0.3, "neighbours_A": {"Ni": [2.25, 2.3, 2.3, 2.38, 2.38, 2.42, 2.42]}, "next_atom_beyond_those_A": 2.9, "Voronoi_volume_A3": 12.1}, "nearest_atom_to_that_site_now_A": 2.18, "S_to_that_A": 2.64, "host_atoms_well_off_their_sites": 2, "over_the_lowest_form_eV": {"r²SCAN": 0.23}}, {"form": "G", "S": {"height_A": 0.28, "neighbours_A": {"Ni": [2.22, 2.23, 2.25, 2.29, 2.35]}, "next_atom_beyond_those_A": 2.79, "Voronoi_volume_A3": 13.3, "from_the_nearest_Si_site_A": 0.61, "Bader_charge_e": -0.61}, "emptiest_Si_site_before_it_was_emptied": {"height_A": 2.58, "neighbours_A": {"Ni": [2.26, 2.3, 2.3, 2.34, 2.35, 2.37], "Si": [2.63, 2.64]}, "next_atom_beyond_those_A": 3.13, "Voronoi_volume_A3": 12.1}, "nearest_atom_to_that_site_now_A": 2.3, "S_to_that_A": 3.06, "over_the_lowest_form_eV": {"r²SCAN": 0.4}}, {"form": "H", "S": {"height_A": 0.09, "neighbours_A": {"Ni": [2.23, 2.24, 2.32, 2.51], "Si": [2.44, 2.75]}, "next_atom_beyond_those_A": 3.06, "Voronoi_volume_A3": 15.0, "from_the_nearest_Si_site_A": 1.66, "Bader_charge_e": -0.8}, "emptiest_Si_site_before_it_was_emptied": {"height_A": 1.82, "neighbours_A": {"Ni": [2.29, 2.31, 2.32, 2.32, 2.44], "Si": [2.66, 2.67, 2.71]}, "next_atom_beyond_those_A": 2.93, "Voronoi_volume_A3": 13.4}, "nearest_atom_to_that_site_now_A": 2.13, "S_to_that_A": 2.32, "host_atoms_well_off_their_sites": 1, "over_the_lowest_form_eV": {"r²SCAN": 0.54}}, {"form": "I", "S": {"height_A": 1.38, "neighbours_A": {"Ni": [2.21, 2.24, 2.26, 2.27]}, "next_atom_beyond_those_A": 2.82, "Voronoi_volume_A3": 15.7, "from_the_nearest_Si_site_A": 1.21, "Bader_charge_e": -0.56}, "emptiest_Si_site_before_it_was_emptied": {"height_A": 1.82, "neighbours_A": {"Ni": [2.29, 2.32, 2.32, 2.32, 2.44], "Si": [2.66, 2.67, 2.71]}, "next_atom_beyond_those_A": 2.93, "Voronoi_volume_A3": 13.4}, "nearest_atom_to_that_site_now_A": 2.24, "S_to_that_A": 4.42, "host_atoms_well_off_their_sites": 2, "over_the_lowest_form_eV": {"r²SCAN": 0.55}}, {"form": "J", "S": {"height_A": 1.81, "neighbours_A": {"Ni": [2.18, 2.25, 2.25, 2.26, 2.46]}, "next_atom_beyond_those_A": 2.77, "Voronoi_volume_A3": 13.2, "from_the_nearest_Si_site_A": 0.07, "Bader_charge_e": -0.61}, "emptiest_Si_site_before_it_was_emptied": {"height_A": 0.3, "neighbours_A": {"Ni": [2.25, 2.3, 2.3, 2.38, 2.38, 2.42, 2.42]}, "next_atom_beyond_those_A": 2.9, "Voronoi_volume_A3": 12.1}, "nearest_atom_to_that_site_now_A": 2.13, "S_to_that_A": 3.42, "over_the_lowest_form_eV": {"r²SCAN": 0.6}}, {"form": "K", "S": {"height_A": 1.91, "neighbours_A": {"Ni": [2.18, 2.19, 2.27, 2.28, 2.33]}, "next_atom_beyond_those_A": 2.75, "Voronoi_volume_A3": 13.8, "from_the_nearest_Si_site_A": 0.19, "Bader_charge_e": -0.63}, "emptiest_Si_site_before_it_was_emptied": {"height_A": 0.3, "neighbours_A": {"Ni": [2.25, 2.3, 2.3, 2.38, 2.38, 2.42, 2.42]}, "next_atom_beyond_those_A": 2.9, "Voronoi_volume_A3": 12.1}, "nearest_atom_to_that_site_now_A": 2.19, "S_to_that_A": 3.38, "host_atoms_well_off_their_sites": 2, "over_the_lowest_form_eV": {"r²SCAN": 0.91}}], "main_hops": [{"hop": 1, "between_forms": ["G", "F"], "atoms_that_move_A": [["S", 2.24], ["Ni", 1.4]], "S_at_the_top": {"height_A": 0.87, "neighbours_A": {"Ni": [2.19, 2.2, 2.21]}, "next_atom_beyond_those_A": 2.7, "Voronoi_volume_A3": 16.2, "Bader_charge_e": -0.57}, "top_over_its_two_ends_eV": {"r²SCAN": [0.49, 0.65]}, "top_over_the_lowest_form_eV": {"r²SCAN": 0.88}}, {"hop": 2, "between_forms": ["one that isn't listed", "one that isn't listed"], "atoms_that_move_A": [["Si", 2.38]], "Si_at_the_top": {"height_A": 3.27, "neighbours_A": {"Ni": [2.14, 2.21, 2.52, 2.55, 2.61], "Si": [2.42, 2.62]}, "next_atom_beyond_those_A": 3.0, "Voronoi_volume_A3": 14.3, "Bader_charge_e": 0.55}, "top_over_the_lowest_form_eV": {"r²SCAN": 1.08}}, {"hop": 3, "between_forms": ["one that isn't listed", "one that isn't listed"], "atoms_that_move_A": [["Si", 2.39]], "Si_at_the_top": {"height_A": 3.27, "neighbours_A": {"Ni": [2.14, 2.21, 2.52, 2.55, 2.61], "Si": [2.42, 2.61]}, "next_atom_beyond_those_A": 2.99, "Voronoi_volume_A3": 14.3, "Bader_charge_e": 0.55}, "top_over_the_lowest_form_eV": {"r²SCAN": 1.09}}, {"hop": 4, "between_forms": ["I", "E"], "atoms_that_move_A": [["Si", 2.84]], "Si_at_the_top": {"height_A": 1.58, "neighbours_A": {"Ni": [2.13, 2.22, 2.24]}, "next_atom_beyond_those_A": 2.51, "Voronoi_volume_A3": 13.5, "Bader_charge_e": 0.57}, "top_over_its_two_ends_eV": {"r²SCAN": [0.62, 0.95]}, "top_over_the_lowest_form_eV": {"r²SCAN": 1.17}}, {"hop": 5, "between_forms": ["one that isn't listed", "one that isn't listed"], "atoms_that_move_A": [["Si", 3.35]], "Si_at_the_top": {"height_A": 1.6, "neighbours_A": {"Ni": [2.14, 2.21, 2.23]}, "next_atom_beyond_those_A": 2.52, "Voronoi_volume_A3": 13.5, "Bader_charge_e": 0.58}, "top_over_the_lowest_form_eV": {"r²SCAN": 1.18}}, {"hop": 6, "between_forms": ["H", "K"], "atoms_that_move_A": [["S", 2.3]], "S_at_the_top": {"height_A": 1.34, "neighbours_A": {"Ni": [2.12, 2.18, 2.28, 2.4], "Si": [2.47]}, "next_atom_beyond_those_A": 2.98, "Voronoi_volume_A3": 14.5, "Bader_charge_e": -0.7}, "top_over_its_two_ends_eV": {"r²SCAN": [0.69, 0.32]}, "top_over_the_lowest_form_eV": {"r²SCAN": 1.23}}, {"hop": 7, "between_forms": ["one that isn't listed", "one that isn't listed"], "atoms_that_move_A": [["Si", 2.55]], "Si_at_the_top": {"height_A": 1.17, "neighbours_A": {"Ni": [2.15, 2.18, 2.29], "Si": [2.55]}, "next_atom_beyond_those_A": 2.84, "Voronoi_volume_A3": 16.0, "Bader_charge_e": 0.6}, "top_over_the_lowest_form_eV": {"r²SCAN": 1.36}}, {"hop": 8, "between_forms": ["J", "D"], "atoms_that_move_A": [["Si", 3.75]], "Si_at_the_top": {"height_A": 0.18, "neighbours_A": {"Ni": [2.16, 2.2, 2.49, 2.57, 2.69, 2.81], "Si": [2.48], "S": [2.52]}, "next_atom_beyond_those_A": 3.17, "Voronoi_volume_A3": 13.9, "Bader_charge_e": 0.55}, "top_over_its_two_ends_eV": {"r²SCAN": [0.82, 1.25]}, "top_over_the_lowest_form_eV": {"r²SCAN": 1.42}}], "lowest_route_along_[010]": {"hops_in_a_repeat": 22, "repeat_A": {"[010]": 6.69, "[-101]": 0.0}, "highest_hop": 5, "migration_barrier_eV": {"r²SCAN": 1.18, "PBEsol": 1.32, "RPBE": 1.04}}, "lowest_route_along_[-101]": {"hops_in_a_repeat": 22, "repeat_A": {"[010]": 0.0, "[-101]": 7.56}, "highest_hop": 8, "migration_barrier_eV": {"r²SCAN": 1.42, "PBEsol": 1.36, "RPBE": 1.21}}}], "result": {"in the perfect crystal": {"migration_barrier_eV": {"r²SCAN": 1.47, "PBEsol": 1.56, "RPBE": 1.37}}, "along [010]": {"migration_barrier_eV": {"r²SCAN": 1.18, "PBEsol": 1.32, "RPBE": 1.04}}, "along [-101]": {"migration_barrier_eV": {"r²SCAN": 1.42, "PBEsol": 1.36, "RPBE": 1.21}}, "segregation_energy_eV_negative_if_bound": {"r²SCAN": -0.19, "PBEsol": -0.11, "RPBE": -0.13}, "easiest_top_over_the_lowest_state_in_the_perfect_crystal_eV": {"r²SCAN": 0.99, "PBEsol": 1.22, "RPBE": 0.91}, "easiest_direction_less_the_perfect_crystal_eV": {"r²SCAN": -0.29, "PBEsol": -0.24, "RPBE": -0.32}, "agreement": "The methods agree on the sign. In r²SCAN, PBEsol and RPBE the migration barrier is lower along the boundary. They span 0.08 eV, or 25% of the largest.", "with_the_segregation_energy_counted": {"about": "That difference plus the segregation energy is the change in the activation energy of the flux that this defect carries, while it's dilute and in equilibrium with the perfect crystal. A strongly bound one soon fills its sites, and then gains less. Another defect may carry more.", "easiest_direction_less_the_perfect_crystal_eV": {"r²SCAN": -0.47, "PBEsol": -0.34, "RPBE": -0.45}, "agreement": "The methods agree on the sign. In r²SCAN, PBEsol and RPBE that flux has a lower activation energy along the boundary. They span 0.13 eV, or 28% of the largest."}, "log10_rates": {"about": "The common logarithm of (kT/h) exp(−E/kT), per second, with that migration barrier as E. The prefactor is assumed, and entropies and correlation are left out, so it may be off by a few powers of ten. It's for a defect that is already there.", "at_100_C": {"easiest direction": {"r²SCAN": -3.0, "PBEsol": -4.9, "RPBE": -1.2, "spread": 3.7}, "perfect crystal": {"r²SCAN": -7.0, "PBEsol": -8.2, "RPBE": -5.6, "spread": 2.6}}, "at_400_C": {"easiest direction": {"r²SCAN": 4.3, "PBEsol": 3.3, "RPBE": 5.4, "spread": 2.1}, "perfect crystal": {"r²SCAN": 2.1, "PBEsol": 1.5, "RPBE": 2.9, "spread": 1.4}}}}, "structures": {"of": "S in place of Si, with one Si vacancy, at the boundary, relaxed in r²SCAN", "cell_A": [[6.6893, 7.5588, 0.0], [-6.6893, 7.5588, 0.0], [0.0, 0.0, 26.6576]], "boundary_at_z_A": 13.33, "symbols": "Ni Ni Ni Ni Ni Ni Ni Ni Ni Ni Ni Ni Ni Ni Ni Ni Ni Ni Ni Ni Ni Ni Ni Ni Si Si Si Si Si Si Si Si Si Si Si Si Si Si Si Si Ni Ni Ni Ni Ni Ni Ni Ni Ni Ni Ni Ni Ni Ni Ni Ni Ni Ni Ni Ni Ni Ni Ni Ni Ni Ni Ni Ni Ni Ni Ni Ni Ni Ni Ni Ni Ni Ni Ni Ni Ni Ni Ni Ni Ni Ni Ni Ni Ni Ni Ni Ni Ni Ni Ni Ni Ni Ni Ni Ni Ni Ni Ni Ni Ni Ni Ni Ni Ni Ni Ni Ni Ni Ni Ni Ni Ni Ni Ni Ni Ni Ni Ni Ni Ni Ni Ni Ni Si Si Si Si Si Si Si Si Si Si Si Si Si Si Si Si Si Si Si Si Si Si Si Si Si Si Si Si Si Si Si Si Si Si Si Si Si Si Si Si Si Si Si Si Si Si Si Si Si Si Si Si Si Si Si Si Si Si Si Si Si Si Si Si Si Si Si Si Si Si Si Si Si Si Si Si Si Si Si Si Si Si Si Si Si Si Si Si Si Si Si Si Si Si S", "lowest_form_A": [[0.57, 6.38, 0.34], [4.44, 6.38, 0.34], [0.96, 4.14, 1.7], [4.05, 4.14, 1.7], [2.51, 0.21, 1.78], [5.85, 0.26, 1.91], [5.85, 4.04, 24.75], [2.51, 3.99, 24.88], [0.96, 0.36, 24.96], [4.05, 0.36, 24.96], [4.44, 2.61, 26.31], [0.57, 2.6, 26.31], [0.57, 13.94, 0.34], [4.44, 13.94, 0.34], [0.96, 11.7, 1.7], [4.05, 11.7, 1.7], [2.51, 7.77, 1.78], [5.85, 7.82, 1.91], [5.85, 11.6, 24.75], [2.51, 11.55, 24.88], [0.96, 7.92, 24.96], [4.05, 7.92, 24.96], [4.44, 10.16, 26.31], [0.57, 10.16, 26.31], [2.51, 5.13, 0.21], [5.85, 4.46, 0.3], [0.84, 1.82, 1.82], [4.18, 1.82, 1.82], [0.84, 5.6, 24.84], [4.18, 5.6, 24.84], [5.85, 0.68, 26.36], [2.51, 1.35, 26.45], [2.51, 12.69, 0.21], [5.85, 12.02, 0.3], [0.84, 9.38, 1.82], [4.18, 9.38, 1.82], [0.84, 13.16, 24.84], [4.18, 13.16, 24.84], [5.85, 8.24, 26.36], [2.51, 8.91, 26.45], [0.83, 2.87, 4.03], [4.18, 2.87, 4.02], [2.5, 6.61, 4.14], [5.85, 6.58, 4.13], [4.16, 0.66, 5.45], [0.84, 0.67, 5.46], [5.85, 4.37, 5.49], [2.5, 4.38, 5.54], [4.18, 7.0, 7.76], [0.83, 7.0, 7.81], [5.83, 3.14, 7.86], [2.52, 3.15, 7.86], [0.86, 4.83, 9.15], [4.16, 4.75, 9.19], [5.84, 0.92, 9.28], [2.43, 1.0, 9.31], [0.73, 3.67, 11.49], [4.2, 3.59, 11.53], [5.69, 7.25, 11.62], [2.7, 7.25, 11.62], [2.32, 4.99, 13.0], [6.1, 4.98, 12.98], [6.15, 1.2, 13.66], [2.23, 1.19, 13.66], [5.7, 3.42, 15.02], [2.71, 3.42, 15.02], [4.19, 7.36, 15.14], [0.8, 7.25, 15.18], [5.88, 4.69, 17.36], [2.52, 4.69, 17.36], [4.21, 0.94, 17.47], [0.89, 0.97, 17.47], [2.51, 6.9, 18.79], [5.86, 6.9, 18.79], [0.86, 3.18, 18.84], [4.2, 3.2, 18.89], [2.52, 0.57, 21.12], [5.86, 0.58, 21.16], [0.85, 4.42, 21.2], [4.19, 4.43, 21.2], [5.86, 2.79, 22.52], [2.51, 2.82, 22.52], [0.84, 6.64, 22.63], [4.19, 6.64, 22.63], [0.82, 10.43, 4.02], [4.18, 10.43, 4.03], [2.5, 14.17, 4.14], [5.84, 14.13, 4.14], [4.18, 8.22, 5.45], [0.83, 8.22, 5.45], [5.84, 11.94, 5.52], [2.5, 11.94, 5.54], [4.15, 14.56, 7.81], [0.81, 14.56, 7.81], [5.83, 10.73, 7.87], [2.48, 10.69, 7.84], [0.83, 12.36, 9.18], [4.12, 12.35, 9.15], [5.86, 8.52, 9.29], [2.5, 8.5, 9.28], [0.8, 11.1, 11.39], [4.09, 11.16, 11.48], [5.8, 14.8, 11.56], [2.51, 14.86, 11.58], [2.03, 12.56, 13.0], [4.36, 12.42, 13.67], [6.1, 8.79, 13.68], [2.29, 8.79, 13.67], [5.84, 10.94, 15.12], [2.62, 11.01, 15.03], [4.27, 14.85, 15.07], [0.86, 14.86, 15.22], [5.88, 12.22, 17.39], [2.52, 12.25, 17.35], [4.17, 8.5, 17.48], [0.84, 8.53, 17.44], [2.54, 14.46, 18.79], [5.86, 14.46, 18.8], [0.85, 10.75, 18.82], [4.19, 10.74, 18.88], [2.51, 8.14, 21.11], [5.87, 8.14, 21.15], [0.85, 11.99, 21.2], [4.18, 11.98, 21.21], [5.86, 10.35, 22.52], [2.51, 10.38, 22.52], [0.84, 14.2, 22.63], [4.19, 14.2, 22.63], [0.82, 6.3, 2.59], [4.18, 6.31, 2.58], [5.85, 4.37, 3.19], [2.5, 4.41, 3.31], [2.5, 1.31, 3.83], [5.84, 1.3, 3.88], [4.18, 5.96, 5.67], [0.82, 5.96, 5.7], [4.18, 2.86, 6.28], [0.82, 2.88, 6.3], [5.84, 0.93, 7.02], [2.49, 0.95, 7.04], [5.84, 5.39, 7.63], [2.5, 5.41, 7.65], [0.78, 2.6, 9.49], [4.16, 2.5, 9.49], [4.18, 6.96, 9.98], [0.85, 6.98, 10.12], [5.84, 5.08, 10.73], [2.48, 5.06, 10.75], [5.84, 1.96, 11.47], [2.45, 2.08, 11.52], [4.21, 6.28, 13.14], [4.19, 2.37, 13.48], [0.89, 3.11, 13.66], [2.52, 5.74, 15.16], [5.86, 5.74, 15.16], [2.57, 1.21, 15.88], [5.86, 1.26, 15.89], [0.91, 3.16, 16.54], [4.2, 3.14, 16.66], [4.19, 6.26, 17.17], [0.85, 6.24, 17.21], [2.53, 1.61, 19.02], [5.87, 1.6, 19.02], [2.52, 4.71, 19.63], [5.87, 4.7, 19.63], [0.84, 6.62, 20.36], [4.19, 6.63, 20.36], [0.85, 2.16, 20.97], [4.2, 2.16, 20.98], [5.86, 5.08, 22.77], [2.52, 5.08, 22.83], [2.51, 0.62, 23.34], [5.86, 0.58, 23.47], [0.84, 2.52, 24.07], [4.19, 2.52, 24.07], [0.83, 13.86, 2.58], [4.18, 13.86, 2.58], [5.85, 11.93, 3.2], [2.51, 11.96, 3.32], [2.5, 8.86, 3.83], [5.85, 8.87, 3.88], [4.17, 13.52, 5.7], [0.82, 13.53, 5.69], [4.17, 10.43, 6.29], [0.81, 10.42, 6.28], [5.85, 8.52, 7.02], [2.5, 8.5, 7.02], [5.83, 12.98, 7.69], [2.49, 12.97, 7.66], [0.82, 10.06, 9.42], [4.17, 10.1, 9.46], [4.14, 14.55, 10.06], [0.8, 14.57, 10.12], [2.5, 12.7, 10.79], [5.8, 9.56, 11.48], [2.48, 9.55, 11.48], [0.8, 14.5, 13.01], [7.6, 14.58, 12.96], [4.2, 10.1, 13.54], [0.82, 10.67, 13.61], [2.62, 13.3, 15.11], [5.86, 13.2, 15.2], [2.5, 8.81, 15.9], [5.88, 8.79, 15.94], [0.83, 10.76, 16.51], [4.19, 10.7, 16.64], [4.21, 13.81, 17.15], [0.86, 13.81, 17.19], [2.51, 9.17, 19.01], [5.87, 9.16, 19.01], [2.52, 12.26, 19.62], [5.86, 12.25, 19.64], [0.85, 14.19, 20.35], [4.2, 14.18, 20.37], [0.84, 9.73, 20.96], [4.19, 9.71, 20.98], [5.86, 12.63, 22.77], [2.51, 12.63, 22.83], [2.51, 8.18, 23.34], [5.86, 8.14, 23.46], [0.84, 10.08, 24.07], [4.18, 10.08, 24.07], [-1.02, 5.09, 11.92]], "top_of_the_easiest_route_A": [[0.57, 6.38, 0.34], [4.44, 6.38, 0.34], [0.96, 4.14, 1.7], [4.05, 4.14, 1.7], [2.51, 0.21, 1.78], [5.85, 0.26, 1.91], [5.85, 4.04, 24.75], [2.51, 3.99, 24.88], [0.96, 0.36, 24.96], [4.05, 0.36, 24.96], [4.44, 2.61, 26.31], [0.57, 2.6, 26.31], [0.57, 13.94, 0.34], [4.44, 13.94, 0.34], [0.96, 11.7, 1.7], [4.05, 11.7, 1.7], [2.51, 7.77, 1.78], [5.85, 7.82, 1.91], [5.85, 11.6, 24.75], [2.51, 11.55, 24.88], [0.96, 7.92, 24.96], [4.05, 7.92, 24.96], [4.44, 10.16, 26.31], [0.57, 10.16, 26.31], [2.51, 5.13, 0.21], [5.85, 4.46, 0.3], [0.84, 1.82, 1.82], [4.18, 1.82, 1.82], [0.84, 5.6, 24.84], [4.18, 5.6, 24.84], [5.85, 0.68, 26.36], [2.51, 1.35, 26.45], [2.51, 12.69, 0.21], [5.85, 12.02, 0.3], [0.84, 9.38, 1.82], [4.18, 9.38, 1.82], [0.84, 13.16, 24.84], [4.18, 13.16, 24.84], [5.85, 8.24, 26.36], [2.51, 8.91, 26.45], [0.83, 2.88, 4.02], [4.19, 2.88, 4.01], [2.51, 6.61, 4.13], [5.85, 6.58, 4.14], [4.16, 0.68, 5.44], [0.85, 0.67, 5.45], [5.86, 4.39, 5.5], [2.51, 4.39, 5.54], [4.19, 7.01, 7.8], [0.8, 7.0, 7.74], [5.87, 3.16, 7.81], [2.51, 3.19, 7.87], [0.77, 4.78, 9.1], [4.22, 4.85, 9.15], [5.82, 1.0, 9.23], [2.56, 0.98, 9.3], [0.86, 3.63, 11.48], [4.18, 3.66, 11.47], [5.92, 7.31, 11.57], [2.41, 7.16, 11.5], [3.95, 4.95, 13.75], [6.3, 5.02, 12.99], [5.97, 1.22, 13.63], [2.44, 1.14, 13.69], [5.76, 3.47, 15.02], [2.5, 3.34, 15.11], [4.03, 7.27, 15.18], [0.89, 7.28, 15.19], [5.84, 4.69, 17.38], [2.47, 4.66, 17.42], [4.23, 0.94, 17.48], [0.8, 0.94, 17.5], [2.49, 6.91, 18.82], [5.83, 6.89, 18.81], [0.83, 3.17, 18.88], [4.17, 3.18, 18.88], [2.51, 0.57, 21.12], [5.86, 0.58, 21.17], [0.83, 4.42, 21.22], [4.17, 4.42, 21.22], [5.85, 2.79, 22.52], [2.5, 2.82, 22.53], [0.83, 6.64, 22.64], [4.18, 6.64, 22.64], [0.84, 10.43, 4.01], [4.19, 10.43, 4.01], [2.51, 14.18, 4.12], [5.85, 14.14, 4.13], [4.18, 8.21, 5.44], [0.85, 8.22, 5.43], [5.85, 11.93, 5.48], [2.52, 11.94, 5.53], [4.19, 14.57, 7.78], [0.87, 14.56, 7.78], [5.82, 10.68, 7.84], [2.54, 10.71, 7.85], [0.84, 12.37, 9.16], [4.23, 12.36, 9.18], [5.9, 8.53, 9.29], [2.48, 8.49, 9.26], [0.85, 11.16, 11.37], [4.15, 11.22, 11.39], [5.96, 14.9, 11.57], [2.6, 14.83, 11.59], [2.46, 12.53, 12.97], [5.75, 12.39, 13.02], [5.79, 8.74, 13.68], [2.6, 8.82, 13.68], [5.84, 10.97, 15.08], [2.57, 11.03, 15.1], [4.26, 14.91, 15.18], [0.8, 14.89, 15.23], [5.87, 12.24, 17.38], [2.52, 12.27, 17.36], [4.15, 8.5, 17.49], [0.82, 8.56, 17.48], [2.52, 14.45, 18.78], [5.85, 14.46, 18.81], [0.82, 10.77, 18.86], [4.18, 10.75, 18.88], [2.5, 8.14, 21.13], [5.85, 8.13, 21.16], [0.84, 11.99, 21.2], [4.17, 11.98, 21.21], [5.85, 10.34, 22.52], [2.51, 10.38, 22.53], [0.83, 14.2, 22.63], [4.18, 14.2, 22.64], [0.84, 6.3, 2.58], [4.18, 6.3, 2.58], [5.86, 4.37, 3.19], [2.51, 4.41, 3.32], [2.5, 1.31, 3.82], [5.85, 1.31, 3.88], [4.18, 5.96, 5.7], [0.83, 5.96, 5.67], [4.18, 2.88, 6.28], [0.83, 2.88, 6.3], [5.84, 0.96, 6.98], [2.52, 0.98, 7.03], [5.86, 5.43, 7.64], [2.5, 5.44, 7.68], [0.87, 2.55, 9.48], [4.18, 2.61, 9.44], [4.17, 7.02, 10.09], [0.8, 6.94, 9.97], [5.86, 5.14, 10.75], [5.78, 2.06, 11.45], [2.51, 2.0, 11.5], [4.16, 7.2, 12.95], [4.17, 2.63, 13.53], [0.77, 2.83, 13.56], [2.39, 5.61, 15.24], [5.77, 5.75, 15.18], [2.51, 1.19, 15.96], [5.9, 1.28, 15.87], [0.82, 3.12, 16.62], [4.17, 3.14, 16.64], [4.14, 6.23, 17.23], [0.82, 6.28, 17.22], [2.51, 1.59, 19.01], [5.85, 1.61, 19.04], [2.5, 4.7, 19.67], [5.84, 4.7, 19.65], [0.82, 6.62, 20.38], [4.17, 6.62, 20.38], [0.84, 2.15, 20.98], [4.18, 2.15, 20.99], [5.85, 5.08, 22.78], [2.5, 5.08, 22.84], [2.51, 0.62, 23.35], [5.85, 0.59, 23.47], [0.83, 2.52, 24.08], [4.18, 2.52, 24.08], [0.83, 13.86, 2.58], [4.18, 13.86, 2.58], [5.85, 11.93, 3.18], [2.51, 11.97, 3.31], [2.51, 8.86, 3.82], [5.86, 8.86, 3.88], [4.18, 13.53, 5.67], [0.85, 13.52, 5.68], [4.19, 10.41, 6.27], [0.86, 10.43, 6.28], [5.86, 8.49, 7.03], [2.51, 8.5, 7.02], [5.84, 12.95, 7.6], [2.54, 12.97, 7.64], [0.85, 10.09, 9.37], [4.18, 10.05, 9.48], [4.27, 14.56, 10.06], [0.9, 14.58, 10.05], [5.91, 12.67, 10.79], [2.52, 12.67, 10.71], [5.8, 9.64, 11.51], [1.54, 9.1, 11.73], [0.92, 14.45, 13.06], [4.3, 14.23, 13.06], [4.18, 10.6, 13.52], [0.9, 10.68, 13.62], [2.54, 13.35, 15.15], [5.94, 13.29, 15.11], [2.48, 8.86, 15.93], [5.8, 8.77, 15.93], [0.81, 10.78, 16.57], [4.2, 10.71, 16.64], [4.22, 13.8, 17.16], [0.82, 13.79, 17.2], [2.49, 9.18, 19.02], [5.84, 9.15, 19.04], [2.51, 12.26, 19.63], [5.86, 12.25, 19.64], [0.83, 14.19, 20.36], [4.18, 14.18, 20.37], [0.83, 9.73, 20.98], [4.18, 9.72, 20.98], [5.85, 12.64, 22.78], [2.51, 12.64, 22.83], [2.51, 8.18, 23.35], [5.85, 8.14, 23.47], [0.83, 10.08, 24.08], [4.18, 10.08, 24.08], [2.54, 5.06, 12.01]]}, "run_times": ["search for forms and paths on the learned potential PET-MAD (223 atoms): 9,925 s on 16 vCPUs (Intel Xeon).", "r²SCAN relaxations of forms, paths and saddles in the DFT code, 95 runs (223 atoms): 188 to 2,136 s each on 16 vCPUs (AMD EPYC, AMD EPYC 9755, Intel Xeon, Intel Xeon 6975P-C, Intel Xeon Platinum 8175M, Intel Xeon Platinum 8259CL, Intel Xeon Platinum 8488C).", "search for forms and paths on the learned potential PET-MAD, 13 runs (95 to 223 atoms): 2 to 1,708 s each on 8 vCPUs (AMD EPYC, Intel Xeon).", "r²SCAN single point, with a search for lower electronic states, in the DFT code, 19 runs (223 atoms): 54 to 75 s each on one H100.", "PBEsol stresses of the perfect crystal, for its lattice, in the DFT code (8 atoms): 54 s on 16 vCPUs (AMD EPYC).", "PBEsol single point, with a search for lower electronic states, in the DFT code, 5 runs (223 atoms): 28 to 44 s each on one H100.", "RPBE stresses of the perfect crystal, for its lattice, in the DFT code (8 atoms): 49 s on 16 vCPUs (AMD EPYC).", "RPBE single point, with a search for lower electronic states, in the DFT code, 5 runs (223 atoms): 30 to 34 s each on one H100.", "r²SCAN single point, with a search for lower electronic states, in the DFT code (224 atoms): 55 s on one H200.", "PBEsol single point, with a search for lower electronic states, in the DFT code (224 atoms): 27 s on one H200.", "RPBE single point, with a search for lower electronic states, in the DFT code (224 atoms): 39 s on one H200.", "r²SCAN relaxations of forms, paths and saddles in the DFT code, 6 runs (95 atoms): 68 to 523 s each on 8 vCPUs (AMD EPYC, Intel Xeon).", "r²SCAN single point, with a search for lower electronic states, in the DFT code, 5 runs (95 to 96 atoms): 357 to 1,185 s each on 8 vCPUs (AMD EPYC, Intel Xeon).", "PBEsol single point, with a search for lower electronic states, in the DFT code, 3 runs (95 to 96 atoms): 172 to 658 s each on 8 vCPUs (AMD EPYC, Intel Xeon).", "RPBE single point, with a search for lower electronic states, in the DFT code, 3 runs (95 to 96 atoms): 156 to 217 s each on 8 vCPUs (AMD EPYC)."]}